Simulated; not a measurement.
{"formula": "Ca2Ta2O7", "space_group": "Cmc2_1", "property": "orbital make-up of the electronic states", "method": {"name": "r²SCAN, with Löwdin's projections of the states", "program": "our DFT code", "known_error": "In our tests on 61 crystals, our DFT code and VASP agreed within 0.05 eV on a centre and 1 point on a share nine times in ten, but another choice of orbitals often changes a share by 10 to 60% of itself, and typically moves a centre by 0.1 eV, or by 0.3 for an early metal's d and 0.7 for a metal's p."}, "notes": ["Our DFT code projects the states on free atoms' orbitals, made orthogonal by Löwdin's method, and our own script averages over energy, so counts and shares are approximate.", "A shell's centre is the mean energy of the middle 80% of its filled states, over all its element's atoms, and its marks are the means around their 10% and 90% points. Its count includes its share of the bonds, so a formally empty shell has one too.", "What a shell has below the lowest energy that is counted, as in the 2s bands of N, O and F, is left out, so its count can be short.", "Energies are from the valence-band top, and states are counted down to −12 eV. A shell may have gaps between its marks, so its centre is a mean and needn't be a level. Weight in a distant band can pull a mark far out, and the centre too.", "The shares of the highest filled and the lowest empty state are means over any states that are degenerate with them. Those within 0.3 eV can differ, since a flatter band nearby can outweigh that state.", "The rest of the states lies in shells that aren't named, such as most elements' outer s, or in no orbital, as between the atoms. Most metals' empty p shells aren't projected on, so their neighbours' counts and shares take in part of that weight.", "The empty d shell of Ca is projected on for the shares, and not for the counts.", "The d shell of Ca is wide enough to take in part of the neighbours' states, so its weight in the filled states can be too high.", "These states are calculated without spin–orbit coupling, which would split Ta 5d.", "The remaining notes are on the crystal's structure and ground state.", "In a wide-gap oxide of Ti, V, Nb, Ta, Mo or W, the gap in r²SCAN is typically 0 to 15% below the measured edge of absorption, by our tests."], "structure": {"cell": {"a": 3.902, "b": 26.639, "c": 5.546}, "sites": [["Ca", "4a", 0, 0.0557, 0], ["Ca", "4a", 0, 0.2164, 0.4353], ["Ta", "4a", 0, 0.34, 0.4627], ["Ta", "4a", 0, 0.4458, 0.9771], ["O", "4a", 0, 0.0443, 0.4724], ["O", "4a", 0, 0.148, 0.9757], ["O", "4a", 0, 0.2864, 0.6836], ["O", "4a", 0, 0.2981, 0.194], ["O", "4a", 0, 0.3906, 0.766], ["O", "4a", 0, 0.4104, 0.2812], ["O", "4a", 0, 0.488, 0.6679]], "relaxed_in": "r²SCAN", "starting_structure": "a guess, made by putting other elements into another crystal's structure, and relaxing or resizing it with learned potentials"}, "values": {"filled_shells": {"Ta 5d": {"electrons_per_atom": 2.4, "centre_eV": -3.61, "lower_mark_eV": -5.0, "upper_mark_eV": -1.8}, "O 2p": {"electrons_per_atom": 5.0, "centre_eV": -2.13, "lower_mark_eV": -4.4, "upper_mark_eV": -0.5}}, "shares_within_0.3_eV_of_the_valence_band_top_percent": {"O 2p": 97, "Ca 3d": 1, "Ta 5d": 1, "the rest": 1}, "shares_within_0.3_eV_of_the_conduction_band_bottom_percent": {"Ta 5d": 80, "O 2p": 15, "Ca 3d": 4, "the rest": 1}, "shares_of_the_highest_filled_state_percent": {"O 2p": 99, "the rest": 1}, "shares_of_the_lowest_empty_state_percent": {"Ta 5d": 83, "O 2p": 11, "Ca 3d": 5, "the rest": 1}}, "ground_state": {"method": "r²SCAN", "program": "our DFT code", "energy_above_hull_meV_per_atom": 20, "magnetic_order": "none"}, "notes_on_the_results": {"notes": ["The remaining notes are on the crystal's structure and ground state.", "The crystal lies 20 meV per atom above another structure of this formula, one built by analogy with a form of Ca₂Nb₂O₇, in space group P2_1."]}, "run_times": {"this_property": ["Our DFT code, r²SCAN single point with density of states, 2 runs (22 atoms, 245 k-points, 1,960-point k-mesh for the density of states): 2.0 to 2.1 min each on 16 vCPUs (AMD EPYC).", "Of these, the runs added for the analysis of the shells (methods run: r²SCAN) used 33 vCPU-minutes.", "Of these, the runs added for the analysis of the band edges (methods run: r²SCAN) used 33 vCPU-minutes.", "A calculation may also rest on runs that weren't added for it."]}}